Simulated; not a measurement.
{"material": "Pm-3m LaSn₃(110) on Pnma P₂O₅(100)", "family": "metals on semiconductors and insulators", "design": {"substrate": "P2O5", "film": "LaSn3", "fit": 1}, "method": "One abrupt interface between two stoichiometric slabs in vacuum, at 0 K, with the film strained to the substrate. Indices are on the axes of each space group's standard setting. Each crystal was relaxed beforehand in r²SCAN+rVV10 in VASP. The learned potential PET-MAD ranked its faces and endings, and with D3 chose the arrangement, and but for magnetic metals and some other magnets set the film's thinning and inner displacements and each slab's far face, which DFT holds as they are. r²SCAN+rVV10 in our DFT code (PAW, 480 eV, dipole correction) relaxed up to 6 Å on each side of the interface, and the same atoms of each slab alone, for up to three pairs of endings. The values are those of the pair with the highest work of separation less the cost of its two cuts, which is the potential's less what the bare slabs gain in DFT. Band edges are those of the unstrained bulk crystals in HSE06, plus any spin–orbit shift from r²SCAN in VASP, lined up by the atoms' potentials in each slab's middle, and followed to the interface along any field there.", "check_against_measurements": {"summary": "The barriers were compared with published measurements on 249 pairs, whatever face was measured and with a pair's two barriers related by its measured gap, and were 0.45 eV off for electrons and 0.53 for holes (root mean square), with the largest misses on wide gaps. Their differences between two substrates under one metal beat predicting none, though for electrons only narrowly without the gaps of over 5 eV, but those between two metals on one substrate didn't: they were 0.44 eV off against 0.38, though 70% of those measured at 0.2 eV or more had the right sign. The works were compared with those of 62 pairs, mostly from liquid drops on ceramics or glass and then raised by 28% (the median by which the solid metals' calculated surface energies exceed their liquids' measured surface tensions), and were 0.76 J/m² too high on average, most of all on nitrides, SiC and diamond, and their differences were worse than predicting none (1.04 against 0.54 J/m²). The dipole is unchecked. Where two metals' barriers were calculated to differ by 0.65 eV or more, the measured difference was typically a third of that, so a ranking of metals is the calculation's, and may not hold in real contacts. The 25 electron barriers that were calculated at 0.6 eV or less, with 1.5 eV or more for holes, were 0.5 eV too low on average. About a fifth of the library was added after this comparison: most of its magnets, ordered alloys and semimetals, every crystal of over 24 atoms, and those with Pr, Nd or a noble gas. Eleven electron barriers with those metals, seven of them Cr's, were then 0.77 eV off, or 0.43 without Cr on BN, which was 2.2 eV too low. Three more were stopped unfinished.", "properties": {"electron barrier": {"bar": "missed, with an error in a change of substrate of 0.63 eV, against a bar of 0.40 and 1.31 for predicting no change", "least_change_taken_as_resolved": "0.65 eV"}, "hole barrier": {"bar": "missed, with an error in a change of substrate of 0.80 eV, against a bar of 0.40 and 1.71 for predicting no change", "least_change_taken_as_resolved": "0.8 eV"}}, "failed": {"a barrier's change between two metals on one substrate": "an error of 0.44 eV, against a bar of 0.40 and 0.38 for predicting no change", "work of separation": "an error in a change of 1.04 J/m², against a bar of 0.45 and 0.54 for predicting no change"}}, "known_limit": "Against measurements of liquid metals on crystals with a gap, this method's works of separation did worse than predicting no change. They are those of ideal, clean faces, and can be many times the measured ones, above all on diamond, SiC and nitrides.", "warnings": ["Only those faces of P₂O₅ that have small cells were tried, so it may have one of lower energy.", "Nothing tests how far the two crystals would react in time, or whether this interface could be grown. Other faces, endings or oxygen contents can give very different values."], "substrate": {"formula": "P2O5", "space_group": "Pnma", "lattice_lengths_A": [9.046, 4.888, 7.095], "face": "(100)", "cells_in_the_ending": 1, "outer_planes_before_relaxing": "O, P at 1.4 Å, O₃ at 1.7 Å, PO at 2.6 Å", "on_the_relaxed_bare_face": "each element's outermost atom lies at a depth of 0.0 Å for O and 1.3 Å for P", "hse06_gap_eV": 7.61, "r2scan_rvv10_gap_without_spin_orbit_coupling_eV": 6.35, "spin_orbit_coupling_included": false, "bare_ionisation_energy_eV": 10.9, "bare_electron_affinity_eV": 3.3}, "film": {"formula": "LaSn3", "space_group": "Pm-3m", "lattice_lengths_A": [4.781, 4.781, 4.781], "face": "(110)", "cells_in_the_ending": 1, "outer_planes_before_relaxing": "Sn, LaSn at 1.7 Å (the cut goes through a plane of Sn₂, and leaves it partly filled, with Sn)", "on_the_relaxed_bare_face": "each element's outermost atom lies at a depth of 0.0 Å for Sn and 1.4 Å for La", "note": "The lattice lengths are the unstrained crystal's, and the bare levels the strained film's.", "bare_work_function_eV": 4.11}, "fit": "1 cell of LaSn₃(110) on 1 of P₂O₅(100), with [001] along [010], in 34.7 Å² and 72 atoms; the film is strained by +4.9% and +2.2% in the plane and −2.1% along its normal", "values": {"electron_barrier_eV": 0.56, "hole_barrier_eV": 7.05, "work_of_separation_J_per_m2": 0.45, "shortest_distance_across_A": 2.56, "interface_dipole_eV": 0.25}, "standard_errors": {"work_of_separation_J_per_m2": 0.02, "electron_barrier_eV": 0.08, "hole_barrier_eV": 0.08, "interface_dipole_eV": 0.32}, "definitions": {"electron_barrier_eV": "The substrate's conduction edge less the Fermi level.", "hole_barrier_eV": "The Fermi level less the substrate's valence edge.", "work_of_separation_J_per_m2": "The energy to part the interface into two relaxed slabs, with the film still strained.", "shortest_distance_across_A": "The shortest distance between an atom of the substrate and one of the film.", "interface_dipole_eV": "How far joining raises the film's levels against the substrate's, from where a common vacuum level puts them.", "standard_errors": "Rough allowances for tied endings, a field in a slab, charge in r²SCAN's bands or a semimetal's gap on the k-mesh. They aren't statistical, and leave out the method's own error."}, "search": ["the learned potential PET-MAD, with D3's dispersion, relaxed 32 placings of 3 pairs of endings, and has a work of separation of 0.87 J/m² for this one", "P₂O₅ ends, before relaxing and in one cell of its face, in O, P at 1.4 Å, O₃ at 1.7 Å, PO at 2.6 Å", "LaSn₃ ends, before relaxing and in one cell of its face, in Sn, LaSn at 1.7 Å (the cut goes through a plane of Sn₂, and leaves it partly filled, with Sn)"], "other_endings": ["in the same DFT with LaSn₃ ending in LaSn, Sn₂ at 1.7 Å, which ranks 0.02 J/m² behind: electron barrier 0.41 eV, hole barrier 7.20 eV, dipole −0.38 eV and work of separation 0.40 J/m², with a bare work function of 3.32 eV for LaSn₃ and La–O nearest across (its joined cell's furthest atom, of La, moved 0.28 Å; less sure, for charge in r²SCAN's own bands)", "in the same DFT with LaSn₃ ending in Sn₂, LaSn at 1.7 Å, which ranks 0.05 J/m² behind: electron barrier 0.67 eV, hole barrier 6.93 eV, dipole +0.25 eV and work of separation 0.37 J/m², with a bare work function of 4.22 eV for LaSn₃ and La–O nearest across (its joined cell's furthest atom, of Sn, moved 0.55 Å)", "another pair of endings ties with the first, in this ranking or in the potential's alone, so its values could have come first"], "bonding": "shortest distance across 2.56 Å (La–O, the film's atom first); contacts within 1.17 times their covalent radii and 0.7 Å of both atoms' shortest: La–O 2.9 per nm² at 2.56 Å", "structure": {"cell_A": [[4.888, 0.0, 0.0], [0.0, 7.095, 0.0], [0.0, 0.0, 46.08]], "symbols": "O P O O O O P P O O O O P O O P O O O O P P O O O O P O O P O O O O P P O O O O P O O P O O O O P P O O O O P O Sn La Sn Sn Sn La Sn Sn Sn La Sn Sn Sn La Sn Sn", "substrate_atoms": 56, "positions_from_the_learned_potential_A": [[3.65, 6.56, 6.76], [3.67, 5.93, 8.06], [0.01, 4.97, 8.34], [2.45, 4.96, 8.35], [3.67, 2.23, 8.46], [3.67, 6.87, 9.34], [1.22, 4.91, 9.35], [3.66, 1.34, 9.6], [1.22, 3.37, 9.7], [1.22, 5.88, 10.42], [0.01, 1.43, 10.59], [2.43, 1.43, 10.59], [1.22, 2.37, 10.91], [3.67, 4.16, 11.26], [1.22, 2.89, 12.26], [3.67, 4.65, 12.63], [4.88, 5.58, 12.97], [2.45, 5.58, 12.97], [3.67, 1.13, 13.06], [3.67, 3.62, 13.8], [1.22, 5.63, 13.95], [3.67, 2.08, 14.14], [1.22, 0.07, 14.29], [1.22, 4.67, 15.03], [0.01, 2.03, 15.12], [2.44, 2.03, 15.12], [1.22, 1.11, 15.46], [3.67, 6.48, 15.79], [1.22, 0.62, 16.83], [3.67, 5.99, 17.16], [4.88, 5.06, 17.5], [2.45, 5.06, 17.5], [3.67, 2.42, 17.58], [3.67, 7.03, 18.33], [1.22, 5.02, 18.48], [3.67, 1.47, 18.66], [1.22, 3.48, 18.81], [1.22, 5.97, 19.56], [0.01, 1.51, 19.64], [2.44, 1.51, 19.64], [1.22, 2.44, 19.97], [3.66, 4.16, 20.3], [1.22, 2.93, 21.36], [3.67, 4.71, 21.64], [4.88, 5.66, 21.97], [2.46, 5.66, 21.99], [3.66, 1.18, 22.19], [3.67, 3.72, 22.89], [1.22, 5.74, 22.94], [3.65, 2.2, 23.21], [1.21, 0.23, 23.2], [1.21, 4.92, 24.13], [4.85, 2.11, 24.27], [2.42, 2.15, 24.23], [1.21, 1.18, 24.43], [1.25, 0.52, 25.74], [4.11, 1.49, 39.32], [1.66, 3.42, 37.85], [1.68, 7.0, 38.2], [4.1, 5.1, 36.21], [4.09, 1.42, 36.37], [1.65, 6.92, 34.62], [1.67, 3.36, 34.66], [4.1, 1.56, 33.04], [4.1, 5.11, 33.04], [1.69, 3.41, 31.42], [1.5, 6.94, 31.35], [4.15, 5.12, 29.75], [4.08, 1.55, 29.81], [1.63, 6.99, 28.11], [1.21, 3.43, 27.95], [3.77, 4.83, 26.83]], "relaxed_positions_A": [[3.65, 6.56, 6.76], [3.67, 5.93, 8.06], [0.01, 4.97, 8.34], [2.45, 4.96, 8.35], [3.67, 2.23, 8.46], [3.67, 6.87, 9.34], [1.22, 4.91, 9.35], [3.66, 1.34, 9.6], [1.22, 3.37, 9.7], [1.22, 5.88, 10.42], [0.01, 1.43, 10.59], [2.43, 1.43, 10.59], [1.22, 2.37, 10.91], [3.67, 4.16, 11.26], [1.22, 2.89, 12.26], [3.67, 4.65, 12.63], [4.88, 5.58, 12.97], [2.45, 5.58, 12.97], [3.67, 1.13, 13.06], [3.67, 3.62, 13.8], [1.22, 5.63, 13.95], [3.67, 2.08, 14.14], [1.22, 0.07, 14.29], [1.22, 4.67, 15.03], [0.01, 2.03, 15.12], [2.44, 2.03, 15.12], [1.22, 1.11, 15.46], [3.67, 6.48, 15.79], [1.22, 0.62, 16.83], [3.67, 5.99, 17.16], [4.88, 5.06, 17.5], [2.45, 5.06, 17.5], [3.67, 2.42, 17.58], [3.67, 7.03, 18.33], [1.22, 5.02, 18.48], [3.67, 1.47, 18.66], [1.22, 3.48, 18.81], [1.22, 5.97, 19.56], [0.01, 1.51, 19.64], [2.44, 1.51, 19.64], [1.22, 2.44, 19.99], [3.65, 4.17, 20.34], [1.23, 2.93, 21.36], [3.66, 4.69, 21.7], [4.87, 5.64, 22.02], [2.45, 5.64, 22.02], [3.66, 1.18, 22.18], [3.67, 3.68, 22.91], [1.22, 5.69, 23.01], [3.66, 2.15, 23.26], [1.22, 0.16, 23.29], [1.22, 4.77, 24.12], [4.87, 2.08, 24.27], [2.43, 2.1, 24.25], [1.22, 1.14, 24.53], [1.23, 0.51, 25.83], [3.94, 1.57, 39.54], [1.49, 3.51, 38.07], [1.52, 7.09, 38.43], [3.94, 5.19, 36.44], [3.93, 1.5, 36.59], [1.49, 7.01, 34.84], [1.5, 3.45, 34.89], [3.94, 1.65, 33.26], [3.94, 5.2, 33.26], [1.51, 3.51, 31.6], [1.46, 7.06, 31.58], [3.98, 5.1, 29.85], [3.94, 1.54, 30.05], [1.49, 6.99, 28.3], [1.24, 3.44, 28.1], [3.73, 4.83, 26.91]], "largest_force_eV_per_A": 0.114}, "run_times": ["structure search with the learned potential PET-MAD and D3 (72 atoms): 231 s on 16 vCPUs (AMD EPYC).", "r²SCAN+rVV10 potentials and edges of a bulk crystal in our DFT code (28 atoms): 7 s on 16 vCPUs (AMD EPYC).", "HSE06 band edges of a bulk crystal in our DFT code (28 atoms): 6 s on 60 vCPUs (AMD EPYC).", "r²SCAN+rVV10 relaxation of a slab in our DFT code, 7 runs (16 to 72 atoms): 25 to 291 s each on 16 vCPUs (AMD EPYC).", "r²SCAN+rVV10 single point of a slab in our DFT code, 7 runs (16 to 72 atoms): 22 to 147 s each on 16 vCPUs (AMD EPYC, Intel Xeon)."]}